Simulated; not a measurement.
{"property": "segregation of a dopant, solute or vacancy to a planar fault", "host": "Mo", "host_structure": "bcc", "fault": "top of the slip by 1/2[1 1 -1] on (1 1 2)", "guest": "Zn on a site of Mo", "series": ["Guests on sites of Mo at the top of the slip by 1/2[1 1 -1] on (1 1 2) in bcc Mo"], "definition": "A segregation energy is that of the cell with the guest at a site, less that with it at the reference, 11.0 Å from the fault's middle. A negative one means that the fault binds the guest. The crystal has slipped by 0.43 of the vector, where its energy is highest, so a negative one lowers the barrier to slip.", "method": "r²SCAN, with plane waves and PAW, in a fixed periodic cell of 102 sites, in which the faults lie 22 Å apart and the guest 8.9 Å from its images. The learned potential PET-MAD, which knows no charge, relaxed 15 starts, with the guest or its neighbours pushed off each site. r²SCAN relaxed every atom, from each ideal site, keeping each start's symmetry, with each atomic plane's centre held sideways. The plane waves faded out smoothly about a cutoff of 450 eV, with Gaussian smearing of 0.2 eV, and energies are taken to zero width. It was relaxed on 4×4×1 k-points, and its energy is on 7×7×2. The DFT code's search for lower electronic states ran on each final structure, on the coarser mesh, and included magnetic ones. PBEsol and RPBE repeated the main sites as single points on r²SCAN's structures, at 300 and 300 eV. The structures were scaled by 0.993 for PBEsol and 1.008 for RPBE, which brings the pure host to that functional's own volume. There is no spin–orbit coupling, and no vibration or temperature. Neighbours are listed out to 3.33 Å, or to 1.22 times the nearest one's distance if that is more.", "known_errors": "These segregation energies haven't been checked against measurements. Wider or longer cells, or denser k-meshes, moved the energies of ten substitutional solutes in nonmagnetic elemental metals by 0.005 eV (5%) on average, and at most by 0.02. Larger cells weren't tried in compounds. A search with three times the starts and no symmetry changed one of 13 cases drawn at random, none of them an interstitial, by over 0.01 eV. That was Ni in TiN, by 0.06, which can leave its site in several directions. A metal's expansion is an estimate, corrected by the finer mesh's stress and a guessed stiffness, and can differ by 0.05 Å from its relaxed structure's.", "segregation_energy_on_the_site_nearest_the_fault's_middle_eV": {"r2SCAN": -0.659, "PBEsol": -0.616, "RPBE": -0.591}, "agreement": "The methods agree on the sign. They span 0.068, or 11% of their mean size.", "sites": [{"height_ang": -0.75, "segregation_energy_eV": {"r2SCAN": -0.659, "PBEsol": -0.616, "RPBE": -0.591}, "r2SCAN": {"without_the_guest": {"neighbours_ang": "2 Mo at 2.701, 3 Mo at 2.724, 2 Mo at 2.729, 1 Mo at 2.857, 3 Mo at 3.147", "bader_charge_e": -0.03}, "neighbours_ang": "2 Mo at 2.674, 1 Mo at 2.677, 2 Mo at 2.697, 1 Mo at 2.771, 1 Mo at 2.812, 1 Mo at 2.860, 1 Mo at 3.048, 2 Mo at 3.072", "move_off_the_site_ang": 0.07, "bader_charge_e": -0.25, "segregation_on_the_coarser_mesh_eV": -0.651}}, {"height_ang": -2.03, "segregation_energy_eV": {"r2SCAN": -0.299, "PBEsol": -0.248, "RPBE": -0.251}, "r2SCAN": {"without_the_guest": {"neighbours_ang": "1 Mo at 2.715, 4 Mo at 2.727, 2 Mo at 2.730, 1 Mo at 2.857, 1 Mo at 3.139, 4 Mo at 3.150", "bader_charge_e": 0.02}, "neighbours_ang": "2 Mo at 2.750, 1 Mo at 2.753, 3 Mo at 2.762, 1 Mo at 2.776, 1 Mo at 2.782, 2 Mo at 3.102, 1 Mo at 3.110, 2 Mo at 3.125", "move_off_the_site_ang": 0.02, "bader_charge_e": -0.19, "segregation_on_the_coarser_mesh_eV": -0.301}}, {"height_ang": -3.32, "segregation_energy_eV": {"r2SCAN": 0.047}, "r2SCAN": {"without_the_guest": {"neighbours_ang": "1 Mo at 2.715, 3 Mo at 2.722, 4 Mo at 2.730, 1 Mo at 3.139, 3 Mo at 3.145, 2 Mo at 3.152", "bader_charge_e": 0.01}, "neighbours_ang": "2 Mo at 2.743, 1 Mo at 2.749, 2 Mo at 2.756, 1 Mo at 2.759, 2 Mo at 2.766, 1 Mo at 3.065, 1 Mo at 3.091, 2 Mo at 3.107, 2 Mo at 3.115", "move_off_the_site_ang": 0.01, "bader_charge_e": -0.15, "segregation_on_the_coarser_mesh_eV": 0.043}}, {"height_ang": -9.74, "segregation_energy_eV": {"r2SCAN": -0.013}, "r2SCAN": {"without_the_guest": {"neighbours_ang": "7 Mo at 2.728, 1 Mo at 2.732, 5 Mo at 3.150, 1 Mo at 3.154", "bader_charge_e": 0.0}, "neighbours_ang": "5 Mo at 2.757, 3 Mo at 2.762, 2 Mo at 3.107, 3 Mo at 3.112, 1 Mo at 3.116", "move_off_the_site_ang": 0.0, "bader_charge_e": -0.15, "segregation_on_the_coarser_mesh_eV": -0.046}}, {"height_ang": -11.03, "role": "the reference", "stands_at_eV": 0.0, "r2SCAN": {"without_the_guest": {"neighbours_ang": "8 Mo at 2.729, 6 Mo at 3.150", "bader_charge_e": 0.0}, "neighbours_ang": "4 Mo at 2.756, 4 Mo at 2.761, 2 Mo at 3.107, 4 Mo at 3.112", "move_off_the_site_ang": 0.0, "bader_charge_e": -0.15}}], "relaxation_volume_at_the_reference_from_the_cell's_pressure_r2SCAN_ang3": -1.6, "clean_fault_r2SCAN": {"energy_mJ_per_m2": 1591, "expansion_along_the_normal_ang": 0.18, "volume_for_each_site_ang3": 15.77}, "perfect_crystal_r2SCAN": {"space_group": "Im-3m (229)", "unstrained_cell_to_which_the_indices_refer": {"a_ang": 3.151, "b_ang": 3.151, "c_ang": 3.151, "alpha": 90.0, "beta": 90.0, "gamma": 90.0}, "bulk_modulus_at_fixed_shape_and_sites_GPa": 272}, "structures_r2SCAN": {"about": "The atoms are those nearest the guest, in Å from it, with z along the fault's normal.", "cell_ang": [[0.0, -8.912, 0.0], [8.186, 4.456, 0.0], [0.646, -2.228, 22.051]], "at_a_height_of_-0.75_ang": ["Zn 0.000 0.000 0.000", "Mo 0.926 0.000 -2.507", "Mo -0.271 2.183 1.524", "Mo -0.284 -2.184 1.522", "Mo -0.894 -2.250 -1.184", "Mo -0.897 2.252 -1.183", "Mo -2.770 -0.004 0.065", "Mo 2.812 0.005 0.056", "Mo 0.644 0.001 2.787", "Mo -1.793 0.001 -2.465", "Mo 1.805 -2.192 -1.174", "Mo 1.806 2.193 -1.171", "Mo -2.093 0.001 2.880", "Mo 2.480 -2.263 1.591", "Mo 2.482 2.268 1.592", "Mo -2.978 2.217 1.568", "Mo -2.978 -2.216 1.572", "Mo 0.004 -2.233 -3.762", "Mo 0.005 2.235 -3.762", "Mo 3.366 0.000 2.826", "Mo 3.648 0.000 -2.490", "Mo -3.622 -2.220 -1.209", "Mo -3.622 2.221 -1.207", "Mo 0.013 -4.456 0.073", "Mo -1.164 2.228 4.124", "Mo -1.164 -2.227 4.126", "Mo 1.556 -2.225 4.130", "Mo 1.558 2.227 4.131"], "at_the_reference": ["Zn 0.000 0.000 0.000", "Mo 0.911 0.001 -2.599", "Mo -0.911 -0.001 2.599", "Mo 0.909 2.259 1.295", "Mo -0.909 -2.259 -1.295", "Mo 0.910 -2.260 1.297", "Mo -0.910 2.260 -1.297", "Mo 2.763 0.000 0.002", "Mo -2.763 0.000 -0.002", "Mo 1.797 0.000 2.534", "Mo -1.797 0.000 -2.534", "Mo 1.809 -2.194 -1.266", "Mo -1.809 2.194 1.266", "Mo 1.810 2.193 -1.265", "Mo -1.810 -2.193 1.265", "Mo 3.628 -2.228 1.289", "Mo -3.628 2.228 -1.289", "Mo 3.628 2.229 1.290", "Mo -3.628 -2.229 -1.290", "Mo 0.000 -4.456 0.000", "Mo 0.000 -2.235 -3.859", "Mo 0.000 2.235 3.859", "Mo 0.001 2.235 -3.859", "Mo -0.001 -2.235 3.859", "Mo -3.644 0.000 2.571", "Mo 3.644 0.000 -2.571"]}, "run_times": ["r²SCAN relaxation of the perfect crystal, in the DFT code (1 atoms): 13 s on 8 vCPUs (AMD EPYC).", "r²SCAN single points of the perfect crystal, in the DFT code, in which at least one calculation stopped for want of memory (17 atoms): 650 s on 8 vCPUs (AMD EPYC).", "r²SCAN relaxations and single points along a slip, in the DFT code, 2 runs (17 atoms): 301 to 2,166 s each on 16 vCPUs (AMD EPYC).", "a search of a guest's sites and forms on the learned potential PET-MAD (102 atoms): 34 s on 16 vCPUs (AMD EPYC).", "r²SCAN runs of the wide cell without a guest, in the DFT code, 2 runs (102 atoms): 250 to 820 s each on 16 vCPUs (AMD EPYC, Intel Xeon).", "r²SCAN relaxation and single point of a guest at one site, in the DFT code, 5 runs (102 atoms): 2,252 to 3,176 s each on 16 vCPUs (AMD EPYC 9755, Intel Xeon, Intel Xeon Platinum 8488C).", "PBEsol search for the perfect crystal's volume, in the DFT code (1 atoms): 5 s on 8 vCPUs (AMD EPYC).", "PBEsol single points on r²SCAN's structures, in the DFT code, 3 runs (102 atoms): 504 to 766 s each on 16 vCPUs (Intel Xeon, Intel Xeon 6975P-C).", "RPBE search for the perfect crystal's volume, in the DFT code (1 atoms): 6 s on 8 vCPUs (AMD EPYC).", "RPBE single points on r²SCAN's structures, in the DFT code, 3 runs (102 atoms): 540 to 663 s each on 16 vCPUs (AMD EPYC 9755, Intel Xeon 6975P-C)."]}